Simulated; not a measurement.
{"title": "He dissolved in Mo₃Si, between its sites and at its vacancies", "series": ["He in silicides, at vacancies", "He in silicides, between the sites", "Light impurities in Mo₃Si, at Mo vacancies", "Light impurities in Mo₃Si, at Si vacancies", "Light impurities in Mo₃Si, between the sites"], "method": "Plane-wave PAW DFT in VASP 6.6.1, in a neutral periodic cell of the ideal crystal, of fixed size, with no spin–orbit coupling. The supercells have no spin, though PBEsol tested the guest's main structures for a moment. The learned potentials PET-MAD-S 1.6 and PET-OMAD-S 1.0 proposed structures and shaped the optimiser's steps, and give none of the values. r²SCAN relaxed them with quicker settings: a coarse 2×2×2 k-mesh, a smearing of 0.2 eV, a cutoff of 400 eV, and softer PAW datasets, some with fewer semicore shells. Those also gave the guest's force constants, by central differences with the host held still. Its final energies are single points at 500 eV, with the recommended or harder datasets, on a 4×4×4 mesh in the coarse mesh's density (Harris's energy), extrapolated from a smearing of 0.1 eV to none. For those each structure was given any symmetry that it had within 0.1 Å, and stretched to those datasets' lattice, which was relaxed at 800 eV. r²SCAN+rVV10, PBEsol and RPBE gave single points at those structures on the coarse mesh, stretched to each one's own lattice (for r²SCAN+rVV10 only to first order, by the pressure), and take r²SCAN's correction for the mesh and its force constants. Each relaxed its own gases and elements.", "search": "Each potential relaxed the guest from starts all over the crystal and within 2.8 Å of each vacancy, and shook the lowest forms. Forms with a neighbour of another element in the vacancy, and the guest at that neighbour's site, were also sought. r²SCAN screened the unlike low ones by single points, and relaxed the likeliest. A lower form can be missed, and the guest meets no other defect or guest. Twenty random cases were searched again, harder and from another seed but with the same potentials. They gave no lower interstitial, and one trap that was 0.04 eV lower. ", "definitions": "A solution energy is that of putting one guest atom in the crystal, in the lowest form found, and is positive where that costs energy. It's static unless it has the zero-point energies, of the guest and the gas alone. At a vacancy the guest may take the empty site or lie beside it, and the removed atom joins its own pure element (body-centred cubic Mo; diamond-cubic Si), so those energies are lower in a crystal that is poor in that element, and the sites are not for one equilibrium. A binding energy is that gained when an interstitial guest meets a vacancy that is already there. A solubility is the guests per host atom in equilibrium with 1 bar of each named gas, for an ideal gas and guests that don't meet. Above about −2 it only says how far the guest's activity must fall for the solution to be dilute, and any compound that the guest forms with the host would cap it. Values at a temperature count the guest's own harmonic vibrations and its equivalent places, but not the host's vibrations, expansion, melting or changes of phase, which can be worth a decade or two. A relaxation volume is the defect's swelling of the crystal at a fixed shape: the rise in the cell's pressure times its volume, over the bulk modulus for an even scaling of the perfect crystal. A free crystal's can differ much where the crystal is anisotropic or its atoms shift under pressure, and a small one even in sign. The strain energy is roughly what the even swelling would release, and hasn't been taken off.", "known_errors": "We found no sound measurement for this sort of guest and host, so these values are unchecked. In tests, a still finer mesh moved solution and binding energies by up to 0.07 eV (6%) in eight cases, harder datasets at 600 eV by up to 0.04 eV (1%) in six, and a self-consistent density moved five solution energies by up to 0.03 eV (1%). Seventeen metals' vacancies were within 3% of a second program's. The fine mesh's own correction can be 0.6 eV (20 to 60%), so the other methods, which borrow it, aren't wholly independent. The cell's size wasn't tested. Relaxation volumes come from the coarse mesh, and were up to 12% off for five interstitials, and probably about 20% for copper's vacancy, though one doubtful test gave 50%.", "host": {"name": "Mo₃Si", "structure": "Cr₃Si type (A15)", "space_group": "Pm-3n (223)", "r²SCAN lattice constants, Å": [4.89, 4.89, 4.89], "r²SCAN bulk modulus, under a uniform stretch with no relaxation, GPa": 265, "supercell": "128 sites, about 14 Å or more from their images", "formation energy, eV per atom": {"r²SCAN": -0.33, "r²SCAN+rVV10": -0.34, "PBEsol": -0.37, "RPBE": -0.31}, "r²SCAN mean Bader charges, e": {"Mo": 0.2, "Si": -0.61}}, "forms": {"as an interstitial": {"solution energy, eV": {"from He gas": {"static": {"r²SCAN": 5.62, "r²SCAN+rVV10": 5.62, "PBEsol": 5.38, "RPBE": 5.6}, "with zero-point energies": {"r²SCAN": 5.71, "r²SCAN+rVV10": 5.72, "PBEsol": 5.48, "RPBE": 5.7}}}, "agreement": "r²SCAN, r²SCAN+rVV10, PBEsol and RPBE put the static solution energy from He gas from 5.38 to 5.62 eV, a spread of 4% of r²SCAN's value.", "log₁₀ of the solubility in this form": {"under He": {"100 °C": {"r²SCAN": -82.7, "r²SCAN+rVV10": -82.8, "PBEsol": -79.6, "RPBE": -82.5}, "400 °C": {"r²SCAN": -48.6, "r²SCAN+rVV10": -48.7, "PBEsol": -46.9, "RPBE": -48.5}, "800 °C": {"r²SCAN": -32.7, "r²SCAN+rVV10": -32.8, "PBEsol": -31.7, "RPBE": -32.7}}}, "r²SCAN's lowest form": {"form": "The guest lies 1.73 Å from the nearest site, which is one of Mo.", "guest's nearest atoms' distances, Å": {"Mo": [1.93, 1.93, 1.93], "Si": [2.29, 2.29]}, "guest's Bader charge, e": -0.16, "guest's Bader volume, Å³": 3.4, "quanta of the guest's vibrations, meV": [61, 61, 72], "relaxation volume, Å³": 6.9, "strain energy of the fixed cell, eV": 0.02, "atoms around the guest (x y z from it, Å)": "Mo -1.36 0.00 -1.36; Mo 0.00 1.36 1.36; Mo 1.36 -1.36 0.00; Si 1.32 1.32 -1.32; Si -1.32 -1.32 1.32; Mo 2.44 1.22 1.21; Mo -1.21 2.44 -1.22; Mo 1.22 -1.21 -2.44; Mo 1.21 -1.22 2.44; Mo -2.44 1.21 1.22; Mo -1.22 -2.44 -1.21"}, "other low forms": [{"static energy over that form, eV": {"r²SCAN": 0.23, "r²SCAN+rVV10": 0.24, "PBEsol": 0.26, "RPBE": 0.25}, "in r²SCAN": {"form": "The guest lies 1.66 Å from the nearest site, which is one of Si.", "guest's nearest atoms' distances, Å": {"Mo": [1.89, 1.89, 1.92], "Si": [2.04]}, "guest's Bader charge, e": -0.18, "guest's Bader volume, Å³": 3.4, "quanta of the guest's vibrations, meV": [50, 65, 88], "relaxation volume, Å³": 7.5, "strain energy of the fixed cell, eV": 0.03, "atoms around the guest (x y z from it, Å)": "Mo -0.81 -1.30 1.12; Mo -0.81 1.30 1.12; Mo 1.90 0.00 -0.24; Si -0.89 0.00 -1.83; Mo 1.70 0.00 2.22; Mo 0.47 2.42 -1.49; Mo 0.47 -2.42 -1.49; Si 1.68 -2.44 0.98; Si 1.68 2.44 0.98; Mo 1.66 0.00 -2.68; Mo -3.18 0.00 -0.25; Mo -1.98 -2.42 -1.46; Mo -1.98 2.42 -1.46"}}]}, "at the Mo vacancy": {"lone vacancy's formation energy, eV": {"r²SCAN": 2.24, "r²SCAN+rVV10": 2.35, "PBEsol": 2.36, "RPBE": 2.07}, "solution energy, with the making of the vacancy, eV": {"from He gas": {"static": {"r²SCAN": 3.67, "r²SCAN+rVV10": 3.73, "PBEsol": 3.67, "RPBE": 3.63}, "with zero-point energies": {"r²SCAN": 3.76, "r²SCAN+rVV10": 3.82, "PBEsol": 3.76, "RPBE": 3.72}}}, "binding energy, eV": {"static": {"r²SCAN": 4.19, "r²SCAN+rVV10": 4.24, "PBEsol": 4.08, "RPBE": 4.04}, "with zero-point energies": {"r²SCAN": 4.2, "r²SCAN+rVV10": 4.25, "PBEsol": 4.08, "RPBE": 4.04}}, "agreement": "r²SCAN, r²SCAN+rVV10, PBEsol and RPBE put the static binding energy from 4.04 to 4.24 eV, a spread of 5% of r²SCAN's value.", "log₁₀ of the vacancies per host atom that would trap half of the guests": {"100 °C": {"r²SCAN": -56.7, "r²SCAN+rVV10": -57.4, "PBEsol": -55.2, "RPBE": -54.6}, "400 °C": {"r²SCAN": -31.4, "r²SCAN+rVV10": -31.8, "PBEsol": -30.6, "RPBE": -30.3}, "800 °C": {"r²SCAN": -19.7, "r²SCAN+rVV10": -19.9, "PBEsol": -19.2, "RPBE": -19.0}}, "in r²SCAN": {"form": "The guest is on a site of Mo, 0.0 Å from its centre.", "guest's nearest atoms' distances, Å": {"Mo": [2.29, 2.29], "Si": [2.7, 2.7, 2.7, 2.7]}, "guest's Bader charge, e": -0.1, "guest's Bader volume, Å³": 5.0, "quanta of the guest's vibrations, meV": [54, 65, 65], "relaxation volume, Å³": -3.6, "strain energy of the fixed cell, eV": 0.01, "atoms around the guest (x y z from it, Å)": "Mo -2.29 0.00 0.00; Mo 2.29 0.00 0.00; Si -1.19 0.00 -2.42; Si 1.19 -2.42 0.00; Si -1.19 0.00 2.42; Si 1.19 2.42 0.00; Mo 1.24 1.22 2.47; Mo -1.24 2.47 1.22; Mo 1.24 -1.22 2.47; Mo -1.24 -2.47 -1.22; Mo -1.24 -2.47 1.22; Mo 1.24 1.22 -2.47; Mo -1.24 2.47 -1.22; Mo 1.24 -1.22 -2.47"}}, "at the Si vacancy": {"lone vacancy's formation energy, eV": {"r²SCAN": 3.72, "r²SCAN+rVV10": 3.86, "PBEsol": 3.92, "RPBE": 3.5}, "solution energy, with the making of the vacancy, eV": {"from He gas": {"static": {"r²SCAN": 6.1, "r²SCAN+rVV10": 6.21, "PBEsol": 6.2, "RPBE": 5.85}, "with zero-point energies": {"r²SCAN": 6.19, "r²SCAN+rVV10": 6.31, "PBEsol": 6.29, "RPBE": 5.94}}}, "binding energy, eV": {"static": {"r²SCAN": 3.24, "r²SCAN+rVV10": 3.26, "PBEsol": 3.11, "RPBE": 3.26}, "with zero-point energies": {"r²SCAN": 3.24, "r²SCAN+rVV10": 3.27, "PBEsol": 3.11, "RPBE": 3.27}}, "agreement": "r²SCAN, r²SCAN+rVV10, PBEsol and RPBE put the static binding energy from 3.11 to 3.26 eV, a spread of 5% of r²SCAN's value.", "log₁₀ of the vacancies per host atom that would trap half of the guests": {"100 °C": {"r²SCAN": -44.9, "r²SCAN+rVV10": -45.3, "PBEsol": -43.1, "RPBE": -45.2}, "400 °C": {"r²SCAN": -25.4, "r²SCAN+rVV10": -25.6, "PBEsol": -24.4, "RPBE": -25.6}, "800 °C": {"r²SCAN": -16.3, "r²SCAN+rVV10": -16.4, "PBEsol": -15.7, "RPBE": -16.4}}, "in r²SCAN": {"form": "The guest is on a site of Mo, 0.03 Å from its centre. An atom of Mo (4.4 Å from the guest) stands on a site of Si.", "guest's nearest atoms' distances, Å": {"Mo": [2.26, 2.3], "Si": [2.7, 2.7, 2.7, 2.7]}, "guest's Bader charge, e": -0.1, "guest's Bader volume, Å³": 4.9, "quanta of the guest's vibrations, meV": [52, 65, 65], "relaxation volume, Å³": 2.4, "strain energy of the fixed cell, eV": 0.0, "atoms around the guest (x y z from it, Å)": "Mo 2.26 0.00 0.00; Mo -2.30 0.00 0.04; Si 1.17 0.00 2.43; Si 1.18 0.00 -2.43; Si -1.21 -2.42 0.00; Si -1.21 2.42 0.00; Mo 1.21 -2.47 1.22; Mo 1.21 2.47 1.22; Mo 1.22 2.47 -1.22; Mo 1.22 -2.47 -1.22; Mo -1.22 1.23 -2.47; Mo -1.22 -1.23 -2.47; Mo -1.26 1.22 2.47; Mo -1.26 -1.22 2.47"}}}, "run_times": ["a perfect crystal, relaxed in r²SCAN in VASP, 4 runs (1 to 8 atoms): 74 to 553 s each on 32 vCPUs (AMD EPYC, Intel Xeon).", "a perfect crystal, relaxed in PBEsol in VASP, 3 runs (1 to 8 atoms): 35 to 186 s each on 32 vCPUs (AMD EPYC).", "a perfect crystal, relaxed in RPBE in VASP, 3 runs (1 to 8 atoms): 33 to 226 s each on 32 vCPUs (AMD EPYC, Intel Xeon).", "a perfect crystal, relaxed in r²SCAN+rVV10 in VASP, 3 runs (1 to 8 atoms): 50 to 246 s each on 32 vCPUs (AMD EPYC).", "a reference gas, relaxed in r²SCAN in VASP, with its vibrations (1 atoms): 48 s on 16 vCPUs (AMD EPYC).", "a reference gas, relaxed in PBEsol in VASP, with its vibrations (1 atoms): 33 s on 16 vCPUs (AMD EPYC).", "a reference gas, relaxed in RPBE in VASP, with its vibrations (1 atoms): 43 s on 16 vCPUs (AMD EPYC).", "a reference gas, relaxed in r²SCAN+rVV10 in VASP, with its vibrations (1 atoms): 65 s on 16 vCPUs (AMD EPYC).", "single points in r²SCAN and r²SCAN+rVV10 in VASP, with Bader charges by critic2, and r²SCAN's levels on the fine mesh, 8 runs (127 to 129 atoms): 4,302 to 13,031 s each on 32 vCPUs (AMD EPYC, Intel Xeon).", "a PBEsol single point in VASP, on the coarse mesh, 8 runs (127 to 129 atoms): 1,195 to 1,692 s each on 16 vCPUs (AMD EPYC, Intel Xeon).", "a RPBE single point in VASP, on the coarse mesh, 8 runs (127 to 129 atoms): 1,349 to 2,273 s each on 16 vCPUs (AMD EPYC, Intel Xeon).", "a search for forms and paths with the learned potential PET-MAD-S 1.6, which only proposes structures (129 atoms): 741 s on 8 vCPUs (AMD EPYC).", "a search for forms and paths with the learned potential PET-OMAD-S 1.0, which only proposes structures (129 atoms): 414 s on 8 vCPUs (AMD EPYC).", "the choice of the next runs, with any further paths from the learned potential PET-MAD-S 1.6, 3 runs: 1 to 3 s each on 4 vCPUs (Intel Xeon).", "a r²SCAN single point in VASP, to screen a proposed structure, 14 runs (127 to 129 atoms): 844 to 2,067 s each on 16 vCPUs (AMD EPYC, Intel Xeon).", "a r²SCAN relaxation in VASP, with the guest's force constants, 5 runs (128 to 129 atoms): 2,995 to 4,666 s each on 32 vCPUs (AMD EPYC).", "a r²SCAN search for a saddle in VASP, with the guest's force constants and a descent to its ends (129 atoms): 9,891 s on 32 vCPUs (AMD EPYC).", "PBEsol single points in VASP, with and without spin, 4 runs (128 to 129 atoms): 2,828 to 4,425 s each on 16 vCPUs (AMD EPYC, Intel Xeon).", "a search for single sites' forms with the learned potential PET-MAD-S 1.6, which only proposes structures, 2 runs (127 atoms): 333 to 623 s each on 4 vCPUs (AMD EPYC).", "a search for single sites' forms with the learned potential PET-OMat-S 1.0, which only proposes structures, 2 runs (127 atoms): 167 to 230 s each on 4 vCPUs (AMD EPYC).", "a r²SCAN relaxation in VASP, 2 runs (127 atoms): 2,171 to 2,423 s each on 32 vCPUs (AMD EPYC).", "a search for the guest's forms at a vacancy with the learned potential PET-MAD-S 1.6, which only proposes structures, 4 runs (128 atoms): 277 to 461 s each on 8 vCPUs (AMD EPYC).", "a search for the guest's forms at a vacancy with the learned potential PET-OMAD-S 1.0, which only proposes structures, 2 runs (128 atoms): 116 to 198 s each on 8 vCPUs (AMD EPYC)."]}